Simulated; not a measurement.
{"formula": "Fr2RbTaTe4", "space_group": "I-42m", "property": "band gap", "method": {"name": "HSE06, without phonons or spin–orbit coupling, but for the values that name the coupling", "program": "dft", "known_error": "In our tests on 150 semiconductors to which it gave 1 to 4 eV, HSE06 missed the measured gap by 0.3 eV on average, and was up to about 1 eV too narrow in ionic ones."}, "notes": ["The change that spin–orbit coupling makes to the gap is from HSE06 made self-consistent with it.", "In our tests on 16 gaps under 4 eV, HSE06 with the coupling was 0.2 eV narrower than measured on average, and it can be 1 eV narrower in an ionic crystal.", "Coordinates of k are in the reciprocal axes of the conventional cell.", "The remaining notes are on the crystal's structure and ground state.", "Nearly all the compounds of Fr from which the hull is built are copies of like elements' compounds, so a missing competing phase is likelier than usual."], "structure": {"cell": {"a": 9.261, "c": 8.704}, "sites": [["Fr", "4c", 0, 0.5, 0], ["Rb", "2a", 0, 0, 0], ["Ta", "2b", 0, 0, 0.5], ["Te", "8i", 0.1634, 0.1634, 0.3257]], "relaxed_in": "r²SCAN+rVV10", "starting_structure": "a guess, made by putting other elements into another crystal's structure, with its cell estimated from like compounds, by learned potentials and a fit to DFT's volumes"}, "values": {"band_gap_eV": 2.13, "gap_type": "direct", "valence_top_at": "zone-boundary point k = (1, 0, 0)", "conduction_bottom_at": "zone-boundary point k = (1, 0, 0)", "least_direct_gap_eV": 2.13, "band_gap_with_spin_orbit_eV": 1.97, "least_direct_gap_with_spin_orbit_eV": 1.97}, "ground_state": {"method": "r²SCAN+rVV10", "program": "dft", "energy_above_hull_meV_per_atom": 13, "band_gap_eV": 1.69, "band_gap_with_spin_orbit_eV": 1.55, "magnetic_order": "none"}, "run_times": {"this_property": ["HSE06 single point with band energies (8 atoms, 3×3×3 k-mesh, bands at 4 k-points): 41 s on 32 vCPUs (Intel Xeon).", "HSE06 single point (8 atoms, 16 k-points): 6 s on 16 vCPUs (AMD EPYC).", "HSE06+SOC single point (8 atoms, 16 k-points): 3.1 min on 32 vCPUs (Intel Xeon).", "Together these used 2.1 vCPU-hours."]}}